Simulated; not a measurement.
{"material": "Pnma Sr₂Sn(100) on R-3m NaHF₂(11-20)", "family": "junctions of semiconductors and insulators", "design": {"substrate": "NaHF2", "film": "Sr2Sn", "fit": 1}, "method": "One abrupt interface between two stoichiometric slabs in vacuum, at 0 K, with the film strained to the substrate. Indices are on the axes of each space group's standard setting. Each crystal was relaxed beforehand in r²SCAN+rVV10 in VASP. The learned potential PET-MAD ranked its faces and endings, and with D3 chose the arrangement, and but for magnetic metals and some other magnets set the film's thinning and inner displacements and each slab's far face, which DFT holds as they are. r²SCAN+rVV10 in our DFT code (PAW, 480 eV, dipole correction) relaxed up to 6 Å on each side of the interface, and the same atoms of each slab alone, for up to three pairs of endings. The values are those of the pair with the highest work of separation less the cost of its two cuts, which is the potential's less what the bare slabs gain in DFT. Band edges are those of the unstrained bulk crystals in HSE06, plus any spin–orbit shift from r²SCAN in VASP, lined up by the atoms' potentials in each slab's middle, and followed to the interface along any field there.", "check_against_measurements": {"summary": "The valence offsets were compared with published measurements on 103 pairs, whatever face was measured, and the conduction offsets on 40, many of them derived from measured gaps. They were 0.91 and 0.93 eV off (root mean square). Half of the valence offsets were within 0.38 eV, but 19 missed by over 1 eV, and the worst by 3.9 eV. Sorted afterwards, those with a face that is said to be made neutral by a partly filled plane, or with a warning of a field, did no better than predicting no change, and those with a gap of over 6 eV were about 1.2 eV off. The work and the dipole are unchecked. About a fifth of the library was added after this comparison: most of its magnets, ordered alloys and semimetals, every crystal of over 24 atoms, and those with Pr, Nd or a noble gas.", "properties": {"valence offset": {"bar": "missed, with a mean error in a change of 0.92 eV, against a bar of 0.35 and 1.76 for predicting no change", "least_change_taken_as_resolved": "0.95 eV"}, "conduction offset": {"bar": "missed, with a mean error in a change of 0.70 eV, against a bar of 0.35 and 1.42 for predicting no change", "least_change_taken_as_resolved": "0.95 eV"}}}, "known_limit": "Our DFT code often warns that a k-mesh, which is shifted off Γ, lacks the crystal's symmetry. For 107 bulk crystals with that warning, the HSE06 gaps were within 0.1 eV of VASP's. Its effect on the slabs is untested.", "warnings": ["Nothing tests how far the two crystals would react in time, or whether this interface could be grown. Other faces, endings or oxygen contents can give very different values."], "substrate": {"formula": "NaHF2", "space_group": "R-3m", "lattice_lengths_A": [3.359, 3.359, 13.72], "face": "(11-20)", "cells_in_the_ending": 1, "outer_planes_before_relaxing": "NaHF₂, NaHF₂ at 1.7 Å", "on_the_relaxed_bare_face": "each element's outermost atom lies at a depth of 0.0 Å for H, 0.0 Å for F and 0.1 Å for Na", "hse06_gap_eV": 9.41, "r2scan_rvv10_gap_without_spin_orbit_coupling_eV": 7.84, "spin_orbit_coupling_included": false, "bare_ionisation_energy_eV": 9.72, "bare_electron_affinity_eV": 0.31}, "film": {"formula": "Sr2Sn", "space_group": "Pnma", "lattice_lengths_A": [8.388, 5.35, 10.078], "face": "(100)", "cells_in_the_ending": 1, "outer_planes_before_relaxing": "Sr, Sr at 1.1 Å, Sn₂ at 1.9 Å, Sr at 2.7 Å", "on_the_relaxed_bare_face": "each element's outermost atom lies at a depth of 0.0 Å for Sr and 1.2 Å for Sn", "note": "The lattice lengths are the unstrained crystal's, and the bare levels the strained film's.", "hse06_gap_eV": 0.53, "r2scan_rvv10_gap_without_spin_orbit_coupling_eV": 0.47, "spin_orbit_coupling_included": true, "bare_ionisation_energy_eV": 2.3, "bare_electron_affinity_eV": 1.77}, "fit": "2 cells of Sr₂Sn(100) on 4 of NaHF₂(11-20), with [001] along [1-10-1], in 106.4 Å² and 248 atoms; the film is strained by +1.5% and −2.8% in the plane and +0.7% along its normal", "values": {"valence_offset_eV": 7.94, "conduction_offset_eV": -0.94, "work_of_separation_J_per_m2": 0.65, "shortest_distance_across_A": 2.46, "interface_dipole_eV": 0.52, "alignment": "straddling (type I), with the lower conduction edge in Sr₂Sn and the higher valence edge in Sr₂Sn"}, "standard_errors": {}, "definitions": {"valence_offset_eV": "The film's valence edge less the substrate's.", "conduction_offset_eV": "The film's conduction edge less the substrate's.", "work_of_separation_J_per_m2": "The energy to part the interface into two relaxed slabs, with the film still strained.", "shortest_distance_across_A": "The shortest distance between an atom of the substrate and one of the film.", "interface_dipole_eV": "How far joining raises the film's levels against the substrate's, from where a common vacuum level puts them."}, "search": ["the learned potential PET-MAD, with D3's dispersion, relaxed 32 placings, and has a work of separation of 0.81 J/m² for this one", "NaHF₂ ends, before relaxing and in one cell of its face, in NaHF₂, NaHF₂ at 1.7 Å", "Sr₂Sn ends, before relaxing and in one cell of its face, in Sr, Sr at 1.1 Å, Sn₂ at 1.9 Å, Sr at 2.7 Å"], "other_endings": [], "bonding": "shortest distance across 2.46 Å (Sr–F, the film's atom first); contacts within 1.17 times their covalent radii and 0.7 Å of both atoms' shortest: Sr–F 5.6 per nm² at 2.46–2.64 Å, Sr–H 0.9 per nm² at 2.50 Å, Sn–Na 1.9 per nm² at 3.33–3.39 Å", "structure": {"cell_A": [[-9.935, 0.0, 0.0], [-0.425, -10.713, 0.0], [0.0, 0.0, 57.6]], "symbols": "Na H F F Na H F F Na H F F Na H F F Na H F F Na H F F Na H F F Na H F F Na H F F Na H F F Na H F F Na H F F Na H F F Na H F F Na H F F Na H F F Na H F F Na H F F Na H F F Na H F F Na H F F Na H F F Na H F F Na H F F Na H F F Na H F F Na H F F Na H F F Na H F F Na H F F Na H F F Na H F F Na H F F Na H F F Na H F F Na H F F Na H F F Na H F F Na H F F Na H F F Na H F F Na H F F Na H F F Na H F F Sr Sr Sn Sn Sr Sr Sr Sr Sn Sn Sr Sr Sr Sr Sn Sn Sr Sr Sr Sr Sn Sn Sr Sr Sr Sr Sn Sn Sr Sr Sr Sr Sn Sn Sr Sr Sr Sr Sn Sn Sr Sr Sr Sr Sn Sn Sr Sr Sr Sr Sn Sn Sr Sr Sr Sr Sn Sn Sr Sr Sr Sr Sn Sn Sr Sr Sr Sr Sn Sn Sr Sr", "substrate_atoms": 176, "positions_from_the_learned_potential_A": [[-7.66, -5.35, 7.25], [-6.31, -2.67, 7.13], [-5.32, -2.12, 7.15], [-7.3, -3.23, 7.15], [-8.79, -2.68, 8.77], [-5.18, -5.35, 8.89], [-4.14, -4.91, 8.87], [-8.48, -0.44, 8.88], [-7.66, -5.36, 10.58], [-6.31, -2.68, 10.53], [-5.26, -2.25, 10.53], [-7.36, -3.11, 10.53], [-8.8, -2.68, 12.26], [-5.18, -5.36, 12.26], [-4.13, -4.91, 12.26], [-8.5, -0.44, 12.26], [-7.66, -5.36, 13.94], [-6.32, -2.68, 13.94], [-5.27, -2.23, 13.94], [-7.36, -3.12, 13.94], [-8.8, -2.68, 15.62], [-5.18, -5.36, 15.62], [-4.13, -4.91, 15.62], [-8.5, -0.44, 15.62], [-7.66, -5.36, 17.3], [-6.32, -2.68, 17.3], [-5.27, -2.23, 17.3], [-7.36, -3.12, 17.3], [-8.8, -2.68, 18.98], [-5.18, -5.36, 18.98], [-4.13, -4.91, 18.98], [-8.5, -0.44, 18.98], [-7.61, -5.31, 20.65], [-6.29, -2.67, 20.75], [-5.23, -2.27, 20.77], [-7.35, -3.08, 20.76], [-8.81, -2.67, 22.39], [-4.94, -5.36, 22.46], [-3.92, -4.91, 22.61], [-8.67, -0.42, 22.63], [-7.25, -5.37, 24.09], [-6.24, -2.68, 24.01], [-5.19, -2.28, 23.99], [-7.32, -3.05, 24.1], [-2.69, -5.35, 7.25], [-1.34, -2.67, 7.13], [-0.36, -2.12, 7.15], [-2.33, -3.23, 7.15], [-3.83, -2.68, 8.77], [-10.15, -5.35, 8.89], [-9.11, -4.91, 8.87], [-3.52, -0.44, 8.88], [-2.7, -5.36, 10.58], [-1.35, -2.68, 10.53], [-0.3, -2.25, 10.53], [-2.4, -3.11, 10.53], [-3.83, -2.68, 12.26], [-10.15, -5.36, 12.26], [-9.1, -4.91, 12.26], [-3.53, -0.44, 12.26], [-2.7, -5.36, 13.94], [-1.35, -2.68, 13.94], [-0.3, -2.23, 13.94], [-2.39, -3.12, 13.94], [-3.83, -2.68, 15.62], [-10.15, -5.36, 15.62], [-9.1, -4.91, 15.62], [-3.53, -0.44, 15.62], [-2.7, -5.36, 17.3], [-1.35, -2.68, 17.3], [-0.3, -2.23, 17.3], [-2.39, -3.12, 17.3], [-3.83, -2.68, 18.98], [-10.15, -5.36, 18.98], [-9.1, -4.91, 18.98], [-3.53, -0.44, 18.98], [-2.66, -5.36, 20.65], [-1.31, -2.68, 20.68], [-0.28, -2.24, 20.75], [-2.34, -3.13, 20.66], [-3.68, -2.68, 22.33], [-9.94, -5.37, 22.46], [-8.91, -4.95, 22.57], [-3.63, -0.43, 22.52], [-2.28, -5.34, 24.19], [-1.12, -2.61, 24.34], [-0.13, -2.21, 24.34], [-2.27, -3.05, 24.21], [-5.39, -10.71, 7.25], [-4.04, -8.03, 7.13], [-3.05, -7.48, 7.15], [-5.03, -8.58, 7.15], [-6.52, -8.03, 8.77], [-2.91, -10.71, 8.89], [-1.87, -10.26, 8.87], [-6.21, -5.8, 8.88], [-5.39, -10.71, 10.58], [-4.04, -8.03, 10.53], [-2.99, -7.61, 10.53], [-5.09, -8.46, 10.53], [-6.53, -8.03, 12.26], [-2.91, -10.71, 12.26], [-1.86, -10.27, 12.26], [-6.23, -5.8, 12.26], [-5.39, -10.71, 13.94], [-4.04, -8.03, 13.94], [-3.0, -7.59, 13.94], [-5.09, -8.48, 13.94], [-6.53, -8.03, 15.62], [-2.91, -10.71, 15.62], [-1.86, -10.27, 15.62], [-6.23, -5.8, 15.62], [-5.39, -10.71, 17.3], [-4.04, -8.03, 17.3], [-3.0, -7.59, 17.3], [-5.09, -8.48, 17.3], [-6.53, -8.03, 18.98], [-2.91, -10.71, 18.98], [-1.86, -10.27, 18.98], [-6.23, -5.8, 18.98], [-5.0, -0.02, 20.65], [-4.05, -8.05, 20.68], [-3.02, -7.58, 20.71], [-5.08, -8.5, 20.7], [-6.56, -8.01, 22.29], [-3.03, -10.66, 22.49], [-1.99, -10.21, 22.49], [-6.0, -5.8, 22.34], [-5.72, -10.69, 24.0], [-3.97, -8.01, 23.65], [-3.02, -7.46, 23.89], [-4.96, -8.58, 23.78], [-10.35, -10.71, 7.25], [-9.0, -8.03, 7.13], [-8.02, -7.48, 7.15], [-9.99, -8.58, 7.15], [-1.55, -8.03, 8.77], [-7.87, -10.71, 8.89], [-6.84, -10.26, 8.87], [-1.25, -5.8, 8.88], [-10.36, -10.71, 10.58], [-9.01, -8.03, 10.53], [-7.96, -7.61, 10.53], [-10.06, -8.46, 10.53], [-1.56, -8.03, 12.26], [-7.88, -10.71, 12.26], [-6.83, -10.27, 12.26], [-1.26, -5.8, 12.26], [-10.36, -10.71, 13.94], [-9.01, -8.03, 13.94], [-7.97, -7.59, 13.94], [-10.06, -8.48, 13.94], [-1.56, -8.03, 15.62], [-7.88, -10.71, 15.62], [-6.83, -10.27, 15.62], [-1.26, -5.8, 15.62], [-10.36, -10.71, 17.3], [-9.01, -8.03, 17.3], [-7.97, -7.59, 17.3], [-10.06, -8.48, 17.3], [-1.56, -8.03, 18.98], [-7.88, -10.71, 18.98], [-6.83, -10.27, 18.98], [-1.26, -5.8, 18.98], [-0.03, -0.0, 20.68], [-9.01, -8.01, 20.66], [-7.99, -7.52, 20.7], [-10.03, -8.51, 20.65], [-1.5, -7.99, 22.26], [-8.09, -10.68, 22.46], [-7.04, -10.23, 22.32], [-1.08, -5.77, 22.39], [-0.73, -10.57, 24.28], [-8.94, -8.06, 23.91], [-7.83, -7.54, 24.24], [-9.85, -8.51, 23.77], [-0.54, -10.64, 50.47], [-6.41, -10.68, 50.01], [-8.19, -2.62, 49.22], [-3.47, -10.56, 48.71], [-1.47, -2.58, 48.0], [-5.28, -2.65, 47.04], [-9.14, -10.64, 46.59], [-3.12, -10.66, 45.4], [-1.02, -2.67, 44.63], [-6.31, -10.71, 44.59], [-7.77, -2.63, 43.81], [-3.88, -2.63, 42.68], [-0.58, -10.66, 42.31], [-6.63, -10.66, 41.18], [-8.09, -2.58, 40.41], [-3.44, -10.62, 40.37], [-1.34, -2.62, 39.59], [-5.23, -2.63, 38.46], [-9.17, -10.66, 38.1], [-3.12, -10.66, 36.96], [-1.02, -2.67, 36.19], [-6.31, -10.71, 36.14], [-7.77, -2.63, 35.37], [-3.88, -2.63, 34.24], [-0.58, -10.66, 33.87], [-6.63, -10.66, 32.74], [-8.09, -2.58, 31.97], [-3.44, -10.62, 31.92], [-1.35, -2.63, 31.22], [-5.29, -2.66, 29.9], [-8.71, -0.01, 29.47], [-3.03, -10.71, 28.57], [-1.01, -2.72, 27.97], [-6.24, -10.7, 27.41], [-8.11, -2.57, 26.38], [-3.89, -2.65, 26.07], [-0.33, -5.28, 50.47], [-6.19, -5.32, 50.01], [-8.4, -7.98, 49.22], [-3.25, -5.2, 48.71], [-1.68, -7.94, 48.0], [-5.49, -8.0, 47.04], [-8.93, -5.29, 46.59], [-2.91, -5.31, 45.4], [-1.24, -8.03, 44.63], [-6.1, -5.35, 44.59], [-7.98, -7.99, 43.81], [-4.1, -7.98, 42.68], [-0.37, -5.3, 42.31], [-6.42, -5.3, 41.18], [-8.3, -7.94, 40.41], [-3.23, -5.26, 40.37], [-1.56, -7.98, 39.59], [-5.45, -7.98, 38.46], [-8.96, -5.31, 38.1], [-2.91, -5.31, 36.96], [-1.24, -8.03, 36.19], [-6.1, -5.35, 36.14], [-7.98, -7.99, 35.37], [-4.1, -7.98, 34.24], [-0.37, -5.3, 33.87], [-6.42, -5.3, 32.74], [-8.3, -7.94, 31.97], [-3.23, -5.26, 31.92], [-1.52, -7.99, 31.12], [-5.47, -8.0, 29.97], [-8.88, -5.2, 29.49], [-2.79, -5.35, 28.58], [-1.26, -8.11, 27.77], [-5.99, -5.26, 27.38], [-8.14, -7.94, 26.62], [-4.2, -8.02, 26.11]], "relaxed_positions_A": [[-7.66, -5.35, 7.25], [-6.31, -2.67, 7.13], [-5.32, -2.12, 7.15], [-7.3, -3.23, 7.15], [-8.79, -2.68, 8.77], [-5.18, -5.35, 8.89], [-4.14, -4.91, 8.87], [-8.48, -0.44, 8.88], [-7.66, -5.36, 10.58], [-6.31, -2.68, 10.53], [-5.26, -2.25, 10.53], [-7.36, -3.11, 10.53], [-8.8, -2.68, 12.26], [-5.18, -5.36, 12.26], [-4.13, -4.91, 12.26], [-8.5, -0.44, 12.26], [-7.66, -5.36, 13.94], [-6.32, -2.68, 13.94], [-5.27, -2.23, 13.94], [-7.36, -3.12, 13.94], [-8.8, -2.68, 15.62], [-5.18, -5.36, 15.62], [-4.13, -4.91, 15.62], [-8.5, -0.44, 15.62], [-7.66, -5.36, 17.3], [-6.32, -2.68, 17.3], [-5.27, -2.23, 17.3], [-7.36, -3.12, 17.3], [-8.8, -2.68, 18.98], [-5.18, -5.36, 18.98], [-4.13, -4.91, 18.98], [-8.5, -0.44, 18.98], [-7.6, -5.32, 20.7], [-6.29, -2.66, 20.72], [-5.23, -2.27, 20.72], [-7.36, -3.07, 20.73], [-8.82, -2.67, 22.43], [-4.95, -5.35, 22.42], [-3.93, -4.91, 22.52], [-8.62, -0.44, 22.54], [-7.22, -5.34, 24.17], [-6.27, -2.67, 23.98], [-5.22, -2.29, 23.94], [-7.35, -3.03, 24.09], [-2.69, -5.35, 7.25], [-1.34, -2.67, 7.13], [-0.36, -2.12, 7.15], [-2.33, -3.23, 7.15], [-3.83, -2.68, 8.77], [-10.15, -5.35, 8.89], [-9.11, -4.91, 8.87], [-3.52, -0.44, 8.88], [-2.7, -5.36, 10.58], [-1.35, -2.68, 10.53], [-0.3, -2.25, 10.53], [-2.4, -3.11, 10.53], [-3.83, -2.68, 12.26], [-10.15, -5.36, 12.26], [-9.1, -4.91, 12.26], [-3.53, -0.44, 12.26], [-2.7, -5.36, 13.94], [-1.35, -2.68, 13.94], [-0.3, -2.23, 13.94], [-2.39, -3.12, 13.94], [-3.83, -2.68, 15.62], [-10.15, -5.36, 15.62], [-9.1, -4.91, 15.62], [-3.53, -0.44, 15.62], [-2.7, -5.36, 17.3], [-1.35, -2.68, 17.3], [-0.3, -2.23, 17.3], [-2.39, -3.12, 17.3], [-3.83, -2.68, 18.98], [-10.15, -5.36, 18.98], [-9.1, -4.91, 18.98], [-3.53, -0.44, 18.98], [-2.65, -5.37, 20.7], [-1.31, -2.69, 20.66], [-0.27, -2.25, 20.71], [-2.35, -3.13, 20.63], [-3.68, -2.67, 22.35], [-9.93, -5.38, 22.44], [-8.9, -4.95, 22.54], [-3.61, -0.41, 22.48], [-2.23, -5.33, 24.2], [-1.16, -2.57, 24.28], [-0.2, -2.17, 24.23], [-2.35, -3.05, 24.17], [-5.39, -10.71, 7.25], [-4.04, -8.03, 7.13], [-3.05, -7.48, 7.15], [-5.03, -8.58, 7.15], [-6.52, -8.03, 8.77], [-2.91, -10.71, 8.89], [-1.87, -10.26, 8.87], [-6.21, -5.8, 8.88], [-5.39, -10.71, 10.58], [-4.04, -8.03, 10.53], [-2.99, -7.61, 10.53], [-5.09, -8.46, 10.53], [-6.53, -8.03, 12.26], [-2.91, -10.71, 12.26], [-1.86, -10.27, 12.26], [-6.23, -5.8, 12.26], [-5.39, -10.71, 13.94], [-4.04, -8.03, 13.94], [-3.0, -7.59, 13.94], [-5.09, -8.48, 13.94], [-6.53, -8.03, 15.62], [-2.91, -10.71, 15.62], [-1.86, -10.27, 15.62], [-6.23, -5.8, 15.62], [-5.39, -10.71, 17.3], [-4.04, -8.03, 17.3], [-3.0, -7.59, 17.3], [-5.09, -8.48, 17.3], [-6.53, -8.03, 18.98], [-2.91, -10.71, 18.98], [-1.86, -10.27, 18.98], [-6.23, -5.8, 18.98], [-5.0, -0.0, 20.71], [-4.06, -8.04, 20.68], [-2.99, -7.6, 20.69], [-5.09, -8.47, 20.67], [-6.58, -8.0, 22.34], [-2.99, -10.67, 22.5], [-1.94, -10.24, 22.54], [-6.03, -5.79, 22.33], [-5.72, -10.69, 24.07], [-3.98, -7.97, 23.63], [-3.04, -7.41, 23.83], [-4.96, -8.57, 23.76], [-10.35, -10.71, 7.25], [-9.0, -8.03, 7.13], [-8.02, -7.48, 7.15], [-9.99, -8.58, 7.15], [-1.55, -8.03, 8.77], [-7.87, -10.71, 8.89], [-6.84, -10.26, 8.87], [-1.25, -5.8, 8.88], [-10.36, -10.71, 10.58], [-9.01, -8.03, 10.53], [-7.96, -7.61, 10.53], [-10.06, -8.46, 10.53], [-1.56, -8.03, 12.26], [-7.88, -10.71, 12.26], [-6.83, -10.27, 12.26], [-1.26, -5.8, 12.26], [-10.36, -10.71, 13.94], [-9.01, -8.03, 13.94], [-7.97, -7.59, 13.94], [-10.06, -8.48, 13.94], [-1.56, -8.03, 15.62], [-7.88, -10.71, 15.62], [-6.83, -10.27, 15.62], [-1.26, -5.8, 15.62], [-10.36, -10.71, 17.3], [-9.01, -8.03, 17.3], [-7.97, -7.59, 17.3], [-10.06, -8.48, 17.3], [-1.56, -8.03, 18.98], [-7.88, -10.71, 18.98], [-6.83, -10.27, 18.98], [-1.26, -5.8, 18.98], [-0.03, 0.0, 20.75], [-9.01, -8.02, 20.64], [-7.98, -7.53, 20.67], [-10.04, -8.49, 20.62], [-1.5, -8.02, 22.31], [-8.07, -10.69, 22.42], [-6.98, -10.23, 22.3], [-1.06, -5.78, 22.35], [-0.73, -10.53, 24.52], [-8.93, -8.09, 23.86], [-7.85, -7.51, 24.19], [-9.8, -8.6, 23.68], [-0.54, -10.65, 50.43], [-6.41, -10.69, 49.97], [-8.19, -2.63, 49.18], [-3.47, -10.57, 48.67], [-1.47, -2.59, 47.97], [-5.28, -2.66, 47.0], [-9.14, -10.66, 46.55], [-3.12, -10.67, 45.37], [-1.02, -2.68, 44.59], [-6.31, -10.72, 44.55], [-7.77, -2.64, 43.78], [-3.88, -2.64, 42.64], [-0.58, -10.67, 42.28], [-6.63, -10.67, 41.15], [-8.09, -2.59, 40.37], [-3.44, -10.63, 40.33], [-1.34, -2.64, 39.55], [-5.23, -2.64, 38.42], [-9.17, -10.68, 38.06], [-3.12, -10.67, 36.92], [-1.02, -2.68, 36.15], [-6.31, -10.72, 36.11], [-7.77, -2.64, 35.33], [-3.88, -2.64, 34.2], [-0.58, -10.67, 33.83], [-6.63, -10.67, 32.7], [-8.09, -2.59, 31.93], [-3.44, -10.63, 31.89], [-1.33, -2.64, 31.18], [-5.28, -2.67, 29.91], [-8.71, 0.01, 29.45], [-3.05, -10.73, 28.52], [-1.03, -2.75, 27.89], [-6.25, -10.7, 27.35], [-8.08, -2.55, 26.42], [-3.92, -2.7, 26.06], [-0.33, -5.29, 50.43], [-6.19, -5.33, 49.97], [-8.4, -7.99, 49.18], [-3.25, -5.21, 48.67], [-1.68, -7.95, 47.97], [-5.49, -8.02, 47.0], [-8.93, -5.3, 46.55], [-2.91, -5.32, 45.37], [-1.24, -8.04, 44.59], [-6.1, -5.36, 44.55], [-7.98, -8.0, 43.78], [-4.1, -8.0, 42.64], [-0.37, -5.31, 42.28], [-6.42, -5.31, 41.15], [-8.3, -7.95, 40.37], [-3.23, -5.27, 40.33], [-1.55, -7.99, 39.55], [-5.45, -7.99, 38.42], [-8.96, -5.32, 38.06], [-2.91, -5.32, 36.92], [-1.24, -8.04, 36.15], [-6.1, -5.36, 36.11], [-7.98, -8.0, 35.33], [-4.1, -8.0, 34.2], [-0.37, -5.31, 33.83], [-6.42, -5.31, 32.7], [-8.3, -7.95, 31.93], [-3.23, -5.27, 31.89], [-1.52, -8.0, 31.08], [-5.48, -8.03, 29.97], [-8.87, -5.21, 29.46], [-2.8, -5.38, 28.54], [-1.27, -8.14, 27.7], [-6.01, -5.28, 27.35], [-8.14, -7.95, 26.59], [-4.24, -7.98, 26.11]], "largest_force_eV_per_A": 0.046}, "run_times": ["structure search with the learned potential PET-MAD and D3 (248 atoms): 967 s on 16 vCPUs (AMD EPYC).", "r²SCAN+rVV10 potentials and edges of a bulk crystal in our DFT code, 2 runs (4 to 12 atoms): 4 to 5 s each on 16 vCPUs (AMD EPYC).", "HSE06 band edges of a bulk crystal in our DFT code, 2 runs (4 to 12 atoms): 9 to 15 s each on 16 vCPUs (Intel Xeon).", "r²SCAN+rVV10 relaxation of a slab in our DFT code, 3 runs (72 to 248 atoms): 69 to 935 s each on 16 vCPUs (Intel Xeon).", "r²SCAN+rVV10 single point of a slab in our DFT code, 3 runs (72 to 248 atoms): 33 to 150 s each on 16 vCPUs (AMD EPYC)."]}